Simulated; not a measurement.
{"material": "Fm-3m LaN(100) on C2/c SrSiO₃(100)", "family": "junctions of semiconductors and insulators", "design": {"substrate": "SrSiO3", "film": "LaN", "fit": 1}, "method": "One abrupt interface between two stoichiometric slabs in vacuum, at 0 K, with the film strained to the substrate. Indices are on the axes of each space group's standard setting. Each crystal was relaxed beforehand in r²SCAN+rVV10 in VASP. The learned potential PET-MAD ranked its faces and endings, and with D3 chose the arrangement, and but for magnetic metals and some other magnets set the film's thinning and inner displacements and each slab's far face, which DFT holds as they are. r²SCAN+rVV10 in our DFT code (PAW, 480 eV, dipole correction) relaxed up to 6 Å on each side of the interface, and the same atoms of each slab alone, for up to three pairs of endings. The values are those of the pair with the highest work of separation less the cost of its two cuts, which is the potential's less what the bare slabs gain in DFT. Band edges are those of the unstrained bulk crystals in HSE06, plus any spin–orbit shift from r²SCAN in VASP, lined up by the atoms' potentials in each slab's middle, and followed to the interface along any field there.", "check_against_measurements": {"summary": "The valence offsets were compared with published measurements on 103 pairs, whatever face was measured, and the conduction offsets on 40, many of them derived from measured gaps. They were 0.91 and 0.93 eV off (root mean square). Half of the valence offsets were within 0.38 eV, but 19 missed by over 1 eV, and the worst by 3.9 eV. Sorted afterwards, those with a face that is said to be made neutral by a partly filled plane, or with a warning of a field, did no better than predicting no change, and those with a gap of over 6 eV were about 1.2 eV off. The work and the dipole are unchecked. About a fifth of the library was added after this comparison: most of its magnets, ordered alloys and semimetals, every crystal of over 24 atoms, and those with Pr, Nd or a noble gas.", "properties": {"valence offset": {"bar": "missed, with a mean error in a change of 0.92 eV, against a bar of 0.35 and 1.76 for predicting no change", "least_change_taken_as_resolved": "0.95 eV"}, "conduction offset": {"bar": "missed, with a mean error in a change of 0.70 eV, against a bar of 0.35 and 1.42 for predicting no change", "least_change_taken_as_resolved": "0.95 eV"}}}, "known_limit": "Our DFT code often warns that a k-mesh, which is shifted off Γ, lacks the crystal's symmetry. For 107 bulk crystals with that warning, the HSE06 gaps were within 0.1 eV of VASP's. Its effect on the slabs is untested.", "warnings": ["Only those faces of SrSiO₃ that have small cells were tried, so it may have one of lower energy.", "Nothing tests how far the two crystals would react in time, or whether this interface could be grown. Other faces, endings or oxygen contents can give very different values."], "caution": "Some of these results are doubtful; see the notes after them.", "substrate": {"formula": "SrSiO3", "space_group": "C2/c", "lattice_lengths_A": [12.29, 7.119, 10.878], "face": "(100)", "cells_in_the_ending": 1, "outer_planes_before_relaxing": "Sr, O₂ at 0.3 Å, Si₂O₄ at 1.5 Å, Sr₂ at 1.9 Å (the cut goes through a plane of Sr₂, and leaves it partly filled, with Sr)", "on_the_relaxed_bare_face": "each element's outermost atom lies at a depth of 0.0 Å for Sr, 0.2 Å for O and 1.2 Å for Si", "hse06_gap_eV": 6.46, "r2scan_rvv10_gap_without_spin_orbit_coupling_eV": 5.24, "spin_orbit_coupling_included": true, "bare_ionisation_energy_eV": 6.62, "bare_electron_affinity_eV": 0.16}, "film": {"formula": "LaN", "space_group": "Fm-3m", "lattice_lengths_A": [5.29, 5.29, 5.29], "face": "(100)", "cells_in_the_ending": 1, "outer_planes_before_relaxing": "LaN, LaN at 2.6 Å", "on_the_relaxed_bare_face": "each element's outermost atom lies at a depth of 0.0 Å for La and 0.2 Å for N", "note": "The lattice lengths are the unstrained crystal's, and the bare levels the strained film's.", "hse06_gap_eV": 0.64, "r2scan_rvv10_gap_without_spin_orbit_coupling_eV": 0.13, "spin_orbit_coupling_included": true, "bare_ionisation_energy_eV": 2.89, "bare_electron_affinity_eV": 2.24}, "fit": "6 cells of LaN(100) on 1 of SrSiO₃(100), with [011] along [010], in 77.4 Å² and 228 atoms; the film is strained by −3.1% and −4.8% in the plane and +3.0% along its normal", "values": {"valence_offset_eV": 4.62, "conduction_offset_eV": -1.2, "work_of_separation_J_per_m2": 0.61, "shortest_distance_across_A": 2.59, "interface_dipole_eV": 0.88, "alignment": "straddling (type I), with the lower conduction edge in LaN and the higher valence edge in LaN"}, "standard_errors": {}, "definitions": {"valence_offset_eV": "The film's valence edge less the substrate's.", "conduction_offset_eV": "The film's conduction edge less the substrate's.", "work_of_separation_J_per_m2": "The energy to part the interface into two relaxed slabs, with the film still strained.", "shortest_distance_across_A": "The shortest distance between an atom of the substrate and one of the film.", "interface_dipole_eV": "How far joining raises the film's levels against the substrate's, from where a common vacuum level puts them."}, "search": ["the learned potential PET-MAD, with D3's dispersion, relaxed 32 placings, and has a work of separation of 0.90 J/m² for this one", "SrSiO₃ ends, before relaxing and in one cell of its face, in Sr, O₂ at 0.3 Å, Si₂O₄ at 1.5 Å, Sr₂ at 1.9 Å (the cut goes through a plane of Sr₂, and leaves it partly filled, with Sr)", "LaN ends, before relaxing and in one cell of its face, in LaN, LaN at 2.6 Å"], "other_endings": [], "bonding": "shortest distance across 2.59 Å (N–Sr, the film's atom first); contacts within 1.17 times their covalent radii and 0.7 Å of both atoms' shortest: N–Sr 1.3 per nm² at 2.59 Å, La–O 3.9 per nm² at 2.65–2.73 Å, La–Sr 3.9 per nm² at 3.19–4.42 Å", "structure": {"cell_A": [[7.119, 0.0, 0.0], [0.0, 10.878, 0.0], [0.0, 0.0, 60.48]], "symbols": "Sr O O O O Si Si O O Sr Sr O O Si Si O O O O Sr Sr O O Si Si O O O O Sr Sr O O O O Si Si O O Sr Sr O O Si Si O O O O Sr Sr O O Si Si O O O O Sr Sr O O O O Si Si O O Sr Sr O O Si Si O O O O Sr Sr O O Si Si O O O O Sr Sr O O O O Si Si O O Sr Sr O O Si Si O O O O Sr Sr O O Si Si O O O O Sr La N La N La N La N La N La N La N La N La N La N La N La N La N La N La N La N La N La N La N La N La N La N La N La N La N La N La N La N La N La N La N La N La N La N La N La N La N La N La N La N La N La N La N La N La N La N La N La N La N La N La N La N La N La N", "substrate_atoms": 120, "positions_from_the_learned_potential_A": [[5.67, 2.99, 7.08], [6.21, 7.16, 7.24], [0.71, 1.95, 7.28], [6.59, 4.63, 8.34], [0.66, 10.13, 8.36], [6.88, 6.24, 8.31], [0.36, 0.79, 8.35], [5.78, 0.9, 8.44], [1.41, 6.3, 8.51], [5.41, 8.99, 8.72], [1.81, 3.71, 8.97], [4.06, 2.7, 9.0], [3.29, 8.09, 9.39], [4.76, 1.4, 9.66], [2.42, 6.82, 9.73], [0.95, 1.41, 9.8], [6.26, 6.76, 9.8], [3.09, 5.46, 10.28], [4.01, 0.14, 10.22], [1.89, 9.87, 10.63], [5.31, 4.57, 10.79], [1.4, 7.3, 10.99], [5.73, 1.96, 10.89], [0.26, 1.99, 11.19], [6.87, 7.41, 11.19], [0.65, 3.54, 11.24], [6.49, 8.96, 11.19], [0.56, 0.95, 12.35], [6.49, 6.38, 12.34], [1.78, 5.24, 12.61], [5.34, 10.68, 12.61], [2.88, 9.55, 12.92], [4.24, 4.11, 12.92], [2.9, 6.93, 14.02], [4.22, 1.49, 14.02], [3.26, 8.49, 14.05], [3.86, 3.05, 14.05], [2.21, 3.15, 14.24], [4.91, 8.59, 14.24], [1.72, 0.53, 14.48], [5.4, 5.97, 14.48], [0.46, 4.96, 14.93], [6.66, 10.4, 14.93], [1.19, 3.65, 15.47], [5.93, 9.09, 15.47], [4.5, 3.65, 15.47], [2.62, 9.09, 15.47], [6.66, 7.78, 16.01], [0.46, 2.35, 16.01], [5.4, 1.33, 16.46], [1.72, 6.77, 16.46], [4.91, 9.59, 16.7], [2.21, 4.15, 16.7], [3.86, 4.25, 16.89], [3.26, 9.69, 16.89], [4.22, 5.81, 16.92], [2.9, 0.37, 16.92], [4.24, 3.19, 18.02], [2.88, 8.63, 18.02], [5.34, 7.5, 18.33], [1.78, 2.06, 18.33], [6.44, 0.93, 18.64], [0.68, 6.36, 18.64], [6.46, 9.19, 19.74], [0.66, 3.75, 19.74], [6.82, 10.74, 19.77], [0.3, 5.3, 19.77], [5.77, 5.4, 19.96], [1.35, 10.84, 19.96], [5.28, 2.79, 20.2], [1.84, 8.22, 20.2], [4.02, 7.21, 20.65], [3.1, 1.77, 20.65], [4.75, 5.9, 21.19], [2.37, 0.47, 21.19], [0.94, 5.9, 21.19], [6.18, 0.47, 21.19], [3.1, 10.04, 21.73], [4.02, 4.6, 21.73], [1.84, 3.59, 22.18], [5.28, 9.02, 22.18], [1.35, 0.97, 22.41], [5.77, 6.41, 22.41], [0.3, 6.51, 22.61], [6.82, 1.07, 22.61], [0.66, 8.06, 22.64], [6.46, 2.62, 22.64], [0.68, 5.45, 23.74], [6.44, 0.01, 23.74], [1.78, 9.75, 24.05], [5.34, 4.31, 24.05], [2.92, 3.16, 24.41], [4.21, 8.71, 24.46], [2.97, 0.53, 25.54], [4.31, 6.13, 25.55], [3.31, 2.09, 25.52], [3.86, 7.66, 25.59], [2.2, 7.63, 25.77], [4.95, 2.24, 25.76], [1.72, 5.0, 25.83], [5.46, 10.53, 25.91], [0.47, 9.47, 26.4], [6.67, 4.04, 26.5], [1.15, 8.15, 26.94], [5.96, 2.7, 27.01], [4.42, 8.35, 27.04], [2.64, 2.64, 26.94], [6.77, 1.4, 27.4], [0.38, 6.85, 27.48], [5.33, 5.83, 27.79], [1.77, 0.47, 27.92], [4.93, 3.21, 28.23], [2.08, 8.62, 28.24], [3.73, 8.68, 28.53], [3.28, 3.35, 28.3], [3.97, 10.17, 29.02], [2.98, 4.91, 28.08], [4.05, 7.38, 29.43], [2.66, 2.6, 29.54], [1.8, 6.31, 29.47], [0.26, 6.85, 53.4], [2.04, 5.03, 53.28], [2.04, 5.04, 50.78], [0.26, 6.85, 50.87], [0.26, 6.85, 48.13], [2.04, 5.04, 48.13], [2.04, 5.04, 45.41], [0.26, 6.85, 45.41], [0.26, 6.85, 42.68], [2.04, 5.04, 42.68], [2.04, 5.04, 39.96], [0.26, 6.85, 39.96], [0.26, 6.85, 37.24], [2.04, 5.04, 37.24], [2.06, 5.01, 34.56], [0.27, 6.85, 34.6], [0.21, 6.89, 32.22], [2.0, 5.13, 31.85], [0.26, 3.22, 53.4], [2.04, 1.4, 53.28], [2.04, 1.41, 50.78], [0.26, 3.22, 50.87], [0.26, 3.22, 48.13], [2.04, 1.41, 48.13], [2.04, 1.41, 45.41], [0.26, 3.22, 45.41], [0.26, 3.22, 42.68], [2.04, 1.41, 42.68], [2.04, 1.41, 39.96], [0.26, 3.22, 39.96], [0.26, 3.22, 37.24], [2.04, 1.41, 37.24], [2.06, 1.4, 34.55], [0.27, 3.24, 34.44], [0.27, 3.19, 31.85], [2.04, 1.27, 32.15], [0.26, 10.48, 53.4], [2.04, 8.66, 53.28], [2.04, 8.66, 50.78], [0.26, 10.48, 50.87], [0.26, 10.47, 48.13], [2.04, 8.66, 48.13], [2.04, 8.66, 45.41], [0.26, 10.47, 45.41], [0.26, 10.47, 42.68], [2.04, 8.66, 42.68], [2.04, 8.66, 39.96], [0.26, 10.47, 39.96], [0.26, 10.47, 37.24], [2.04, 8.66, 37.24], [2.09, 8.7, 34.58], [0.26, 10.47, 34.53], [0.27, 10.45, 31.99], [2.02, 8.6, 32.04], [3.82, 6.85, 53.4], [5.6, 5.03, 53.28], [5.6, 5.04, 50.78], [3.82, 6.85, 50.87], [3.82, 6.85, 48.13], [5.6, 5.04, 48.13], [5.6, 5.04, 45.41], [3.82, 6.85, 45.41], [3.82, 6.85, 42.68], [5.6, 5.04, 42.68], [5.6, 5.04, 39.96], [3.82, 6.85, 39.96], [3.82, 6.85, 37.24], [5.6, 5.04, 37.24], [5.58, 4.97, 34.57], [3.82, 6.83, 34.55], [3.91, 6.9, 31.97], [5.61, 4.95, 32.04], [3.82, 3.22, 53.4], [5.6, 1.4, 53.28], [5.6, 1.41, 50.78], [3.82, 3.22, 50.87], [3.82, 3.22, 48.13], [5.6, 1.41, 48.13], [5.6, 1.41, 45.41], [3.82, 3.22, 45.41], [3.82, 3.22, 42.68], [5.6, 1.41, 42.68], [5.6, 1.41, 39.96], [3.82, 3.22, 39.96], [3.82, 3.22, 37.24], [5.6, 1.41, 37.24], [5.57, 1.4, 34.52], [3.81, 3.24, 34.57], [3.79, 3.17, 31.75], [5.56, 1.42, 32.05], [3.82, 10.48, 53.4], [5.6, 8.66, 53.28], [5.6, 8.66, 50.78], [3.82, 10.48, 50.87], [3.82, 10.47, 48.13], [5.6, 8.66, 48.13], [5.6, 8.66, 45.41], [3.82, 10.47, 45.41], [3.82, 10.47, 42.68], [5.6, 8.66, 42.68], [5.6, 8.66, 39.96], [3.82, 10.47, 39.96], [3.82, 10.47, 37.24], [5.6, 8.66, 37.24], [5.57, 8.71, 34.65], [3.83, 10.48, 34.74], [3.86, 10.48, 31.59], [5.58, 8.75, 32.2]], "relaxed_positions_A": [[5.67, 2.99, 7.08], [6.21, 7.16, 7.24], [0.71, 1.95, 7.28], [6.59, 4.63, 8.34], [0.66, 10.13, 8.36], [6.88, 6.24, 8.31], [0.36, 0.79, 8.35], [5.78, 0.9, 8.44], [1.41, 6.3, 8.51], [5.41, 8.99, 8.72], [1.81, 3.71, 8.97], [4.06, 2.7, 9.0], [3.29, 8.09, 9.39], [4.76, 1.4, 9.66], [2.42, 6.82, 9.73], [0.95, 1.41, 9.8], [6.26, 6.76, 9.8], [3.09, 5.46, 10.28], [4.01, 0.14, 10.22], [1.89, 9.87, 10.63], [5.31, 4.57, 10.79], [1.4, 7.3, 10.99], [5.73, 1.96, 10.89], [0.26, 1.99, 11.19], [6.87, 7.41, 11.19], [0.65, 3.54, 11.24], [6.49, 8.96, 11.19], [0.56, 0.95, 12.35], [6.49, 6.38, 12.34], [1.78, 5.24, 12.61], [5.34, 10.68, 12.61], [2.88, 9.55, 12.92], [4.24, 4.11, 12.92], [2.9, 6.93, 14.02], [4.22, 1.49, 14.02], [3.26, 8.49, 14.05], [3.86, 3.05, 14.05], [2.21, 3.15, 14.24], [4.91, 8.59, 14.24], [1.72, 0.53, 14.48], [5.4, 5.97, 14.48], [0.46, 4.96, 14.93], [6.66, 10.4, 14.93], [1.19, 3.65, 15.47], [5.93, 9.09, 15.47], [4.5, 3.65, 15.47], [2.62, 9.09, 15.47], [6.66, 7.78, 16.01], [0.46, 2.35, 16.01], [5.4, 1.33, 16.46], [1.72, 6.77, 16.46], [4.91, 9.59, 16.7], [2.21, 4.15, 16.7], [3.86, 4.25, 16.89], [3.26, 9.69, 16.89], [4.22, 5.81, 16.92], [2.9, 0.37, 16.92], [4.24, 3.19, 18.02], [2.88, 8.63, 18.02], [5.34, 7.5, 18.33], [1.78, 2.06, 18.33], [6.44, 0.93, 18.64], [0.68, 6.36, 18.64], [6.46, 9.19, 19.74], [0.66, 3.75, 19.74], [6.82, 10.74, 19.77], [0.3, 5.3, 19.77], [5.77, 5.4, 19.96], [1.35, 10.84, 19.96], [5.28, 2.79, 20.2], [1.84, 8.22, 20.2], [4.02, 7.21, 20.65], [3.1, 1.77, 20.65], [4.75, 5.9, 21.19], [2.37, 0.47, 21.19], [0.94, 5.9, 21.19], [6.18, 0.47, 21.19], [3.1, 10.04, 21.73], [4.02, 4.6, 21.73], [1.84, 3.59, 22.18], [5.28, 9.02, 22.18], [1.35, 0.97, 22.41], [5.77, 6.41, 22.41], [0.3, 6.51, 22.61], [6.82, 1.07, 22.61], [0.66, 8.06, 22.64], [6.46, 2.62, 22.64], [0.68, 5.45, 23.74], [6.44, 0.01, 23.74], [1.78, 9.75, 24.05], [5.34, 4.31, 24.05], [2.93, 3.14, 24.32], [4.2, 8.66, 24.37], [2.96, 0.52, 25.48], [4.3, 6.09, 25.48], [3.31, 2.08, 25.46], [3.86, 7.62, 25.51], [2.2, 7.62, 25.7], [4.95, 2.22, 25.68], [1.73, 5.0, 25.85], [5.45, 10.52, 25.95], [0.44, 9.43, 26.33], [6.67, 4.04, 26.39], [1.15, 8.13, 26.9], [5.97, 2.7, 26.93], [4.43, 8.3, 26.94], [2.64, 2.67, 26.86], [6.79, 1.4, 27.32], [0.4, 6.82, 27.43], [5.33, 5.83, 27.77], [1.8, 0.49, 27.94], [4.94, 3.21, 28.13], [2.1, 8.64, 28.16], [3.76, 8.68, 28.44], [3.29, 3.33, 28.25], [4.04, 10.19, 28.83], [2.98, 4.91, 28.08], [4.09, 7.42, 29.36], [2.68, 2.51, 29.44], [1.84, 6.34, 29.53], [0.27, 6.85, 53.58], [2.05, 5.04, 53.45], [2.05, 5.04, 50.96], [0.27, 6.85, 51.05], [0.27, 6.85, 48.31], [2.05, 5.04, 48.31], [2.05, 5.04, 45.58], [0.27, 6.85, 45.58], [0.27, 6.85, 42.86], [2.05, 5.04, 42.86], [2.05, 5.04, 40.14], [0.27, 6.85, 40.14], [0.27, 6.85, 37.41], [2.05, 5.04, 37.41], [2.06, 5.02, 34.64], [0.28, 6.86, 34.54], [0.2, 6.9, 32.21], [1.98, 5.16, 31.83], [0.27, 3.23, 53.58], [2.05, 1.41, 53.45], [2.05, 1.41, 50.96], [0.27, 3.23, 51.05], [0.27, 3.23, 48.31], [2.05, 1.41, 48.31], [2.05, 1.41, 45.58], [0.27, 3.23, 45.58], [0.27, 3.23, 42.86], [2.05, 1.41, 42.86], [2.05, 1.41, 40.14], [0.27, 3.23, 40.14], [0.27, 3.23, 37.41], [2.05, 1.41, 37.41], [2.08, 1.39, 34.59], [0.29, 3.24, 34.37], [0.27, 3.2, 31.89], [2.09, 1.25, 32.18], [0.27, 10.48, 53.58], [2.05, 8.66, 53.45], [2.05, 8.67, 50.96], [0.27, 10.48, 51.05], [0.27, 10.48, 48.31], [2.05, 8.67, 48.31], [2.05, 8.67, 45.58], [0.27, 10.48, 45.58], [0.27, 10.48, 42.86], [2.05, 8.67, 42.86], [2.05, 8.67, 40.14], [0.27, 10.48, 40.14], [0.27, 10.48, 37.41], [2.05, 8.67, 37.41], [2.1, 8.72, 34.62], [0.28, 10.46, 34.46], [0.28, 10.46, 31.99], [2.02, 8.58, 32.05], [3.83, 6.85, 53.58], [5.61, 5.04, 53.45], [5.61, 5.04, 50.96], [3.83, 6.85, 51.05], [3.83, 6.85, 48.31], [5.61, 5.04, 48.31], [5.61, 5.04, 45.58], [3.83, 6.85, 45.58], [3.83, 6.85, 42.86], [5.61, 5.04, 42.86], [5.61, 5.04, 40.14], [3.83, 6.85, 40.14], [3.83, 6.85, 37.41], [5.61, 5.04, 37.41], [5.59, 4.97, 34.63], [3.84, 6.82, 34.48], [3.92, 6.91, 32.01], [5.59, 4.9, 32.09], [3.83, 3.23, 53.58], [5.61, 1.41, 53.45], [5.61, 1.41, 50.96], [3.83, 3.23, 51.05], [3.83, 3.23, 48.31], [5.61, 1.41, 48.31], [5.61, 1.41, 45.58], [3.83, 3.23, 45.58], [3.83, 3.23, 42.86], [5.61, 1.41, 42.86], [5.61, 1.41, 40.14], [3.83, 3.23, 40.14], [3.83, 3.23, 37.41], [5.61, 1.41, 37.41], [5.57, 1.4, 34.56], [3.81, 3.26, 34.59], [3.8, 3.17, 31.75], [5.53, 1.4, 32.1], [3.83, 10.48, 53.58], [5.61, 8.66, 53.45], [5.61, 8.67, 50.96], [3.83, 10.48, 51.05], [3.83, 10.48, 48.31], [5.61, 8.67, 48.31], [5.61, 8.67, 45.58], [3.83, 10.48, 45.58], [3.83, 10.48, 42.86], [5.61, 8.67, 42.86], [5.61, 8.67, 40.14], [3.83, 10.48, 40.14], [3.83, 10.48, 37.41], [5.61, 8.67, 37.41], [5.58, 8.73, 34.7], [3.84, 10.48, 34.94], [3.89, 10.5, 31.54], [5.54, 8.8, 32.25]], "largest_force_eV_per_A": 0.05}, "notes_on_the_results": {"warnings": ["The slab of SrSiO₃ carries a field, by which its levels are put 0.14 eV lower at the interface than in its middle. The values are less sure for that.", "SrSiO₃'s bare levels, and so the dipole, are those of its partly filled plane, and may be far from a real surface's. So may the line-up, where the crystals hardly bond.", "The joined cell has next to no gap in r²SCAN, so the offsets depend on how the states there are filled."]}, "run_times": ["structure search with the learned potential PET-MAD and D3 (228 atoms): 488 s on 16 vCPUs (Intel Xeon).", "r²SCAN+rVV10 potentials and edges of a bulk crystal in our DFT code, 2 runs (2 to 30 atoms): 3 to 16 s each on 16 vCPUs (AMD EPYC).", "HSE06 band edges of a bulk crystal in our DFT code (30 atoms): 9 s on 60 vCPUs (AMD EPYC).", "HSE06 band edges of a bulk crystal in our DFT code (2 atoms): 4 s on 16 vCPUs (AMD EPYC).", "r²SCAN+rVV10 relaxation of a slab in our DFT code, 3 runs (108 to 228 atoms): 98 to 1,671 s each on 16 vCPUs (Intel Xeon).", "r²SCAN+rVV10 single point of a slab in our DFT code, 3 runs (108 to 228 atoms): 160 to 2,174 s each on 16 vCPUs (Intel Xeon)."]}